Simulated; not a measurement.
{"formula": "MgIr3(SO4)6", "space_group": "R3", "property": "plasma frequency and Fermi velocity", "method": {"name": "r²SCAN", "program": "The DFT code and BoltzTraP2 26.3.1", "known_error": "In our tests on 28 metals, its plasma frequencies missed the measured ones by 13% in the median and were mostly too high, most of all in the magnets Fe and FeSn, at 1.7 and 2.6 times the measured."}, "notes": ["BoltzTraP2 interpolated the bands from 294 irreducible k-points. The sums over the Fermi surface are at 300 K, without spin–orbit coupling. The plasma frequency is Drude's, unscreened. All electrons are taken to have one mean free path λ, which isn't calculated. Correlations that make electrons heavier are left out.", "These are the figures of the magnetic order that is given, and can change much with that order.", "The remaining notes are on the crystal's structure and ground state.", "Without a U, r²SCAN can turn an insulating oxide or halide with moments into a metal.", "r²SCAN can give a metal moments that are too large, or that the real one lacks, and can choose the wrong order."], "caution": "The crystal's structure or ground state is in some doubt; see the notes after the results.", "structure": {"cell": {"a": 8.137, "c": 22.335}, "sites": [["Mg", "3a", 0, 0, 0.0001], ["Ir", "3a", 0, 0, 0.2063], ["Ir", "3a", 0, 0, 0.5128], ["Ir", "3a", 0, 0, 0.714], ["S", "9b", 0.0006, 0.2966, 0.6075], ["S", "9b", 0.043, 0.6683, 0.7764], ["O", "9b", 0.0102, 0.8041, 0.0545], ["O", "9b", 0.0558, 0.2218, 0.9443], ["O", "9b", 0.0947, 0.2355, 0.5613], ["O", "9b", 0.0955, 0.535, 0.9259], ["O", "9b", 0.1184, 0.4555, 0.333], ["O", "9b", 0.1685, 0.7185, 0.4372], ["O", "9b", 0.1866, 0.7627, 0.8253], ["O", "9b", 0.1967, 0.762, 0.1267]], "relaxed_in": "r²SCAN", "starting_structure": "a guess, made by putting other elements into another crystal's structure, and relaxing or resizing it with learned potentials"}, "values": {"plasma_frequency_eV": 0.36, "rms_fermi_velocity_1e5_m_per_s": 0.47, "resistivity_times_mean_free_path_1e-16_ohm_m2": 216, "lowest_plasma_frequency_eV": 0.34, "highest_plasma_frequency_eV": 0.39, "resistivity_times_mean_free_path_along_best_axis_1e-16_ohm_m2": 206, "resistivity_times_mean_free_path_along_worst_axis_1e-16_ohm_m2": 221, "spin_polarisation_of_current_percent": -100}, "ground_state": {"method": "r²SCAN", "program": "dft", "energy_above_hull_meV_per_atom": 0, "magnetic_order": "ferromagnetic"}, "notes_on_the_results": {"notes": ["The plasma frequency is 0.34 eV in the ab plane and 0.39 along c, with a root mean square of 0.36.", "The resistivity times λ is 221 × 10⁻¹⁶ Ω m² in the ab plane and 206 along c, with a harmonic mean of 216.", "The mean plasma frequency is 0.01 eV for the majority spin and 0.36 eV for the minority spin, which add in squares. In these sums the two spins have 0.00 and 0.28 states per eV and atom. With one relaxation time, the current's spin polarisation is 100%, in favour of the minority spin.", "The remaining notes are on the crystal's structure and ground state.", "The Ir ions lie on a symmetry axis and, by a rough count from the net moment, may have their d level partly filled. Uniform strains that split it led to no clearly lower state, but no run started from a Jahn–Teller distortion that alternates from ion to ion. So r²SCAN could have missed a gap that needs such a distortion, or an order of the orbitals or charges.", "The ground state's Fermi level lies less than 0.1 eV below a gap of about 2.4 eV, with 1 hole between them for every 34 atoms. A functional without exact exchange, or a high symmetry, can spread out a carrier that the real crystal traps.", "Spin–orbit coupling takes the ground state's density of states at the Fermi level from 0.26 to 0.42 per eV per atom.", "Spin–orbit coupling takes the ground state's largest spin moment from 0.27 to 0.13 μB."]}, "run_times": {"this_property": ["r²SCAN single point with band energies, 5 runs (34 atoms, 6×6×6 k-mesh, spin-polarised): from 86 s (bands at 40 k-points) to 3.7 min (bands at 320 k-points) on 16 vCPUs (AMD EPYC), summing to 13 min.", "BoltzTraP2, band interpolation and Boltzmann transport, 3 runs (34 atoms, 13 bands): from 3 s (78 irreducible k-points) to 4 s (294 irreducible k-points) on 4 vCPUs (AMD EPYC), summing to 11 s.", "Together these used 3.6 vCPU-hours."]}}